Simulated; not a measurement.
{"material": "Pm-3m MgAg(100) on P-43m Cu₃TaTe₄(100)", "family": "metals on semiconductors and insulators", "design": {"substrate": "Cu3TaTe4", "film": "MgAg", "fit": 1}, "method": "One abrupt interface between two stoichiometric slabs in vacuum, at 0 K, with the film strained to the substrate. Indices are on the axes of each space group's standard setting. Each crystal was relaxed beforehand in r²SCAN+rVV10 in VASP. The learned potential PET-MAD ranked its faces and endings, and with D3 chose the arrangement, and but for magnetic metals and some other magnets set the film's thinning and inner displacements and each slab's far face, which DFT holds as they are. r²SCAN+rVV10 in our DFT code (PAW, 480 eV, dipole correction) relaxed up to 6 Å on each side of the interface, and the same atoms of each slab alone, for up to three pairs of endings. The values are those of the pair with the highest work of separation less the cost of its two cuts, which is the potential's less what the bare slabs gain in DFT. Band edges are those of the unstrained bulk crystals in HSE06, plus any spin–orbit shift from r²SCAN in VASP, lined up by the atoms' potentials in each slab's middle, and followed to the interface along any field there.", "check_against_measurements": {"summary": "The barriers were compared with published measurements on 249 pairs, whatever face was measured and with a pair's two barriers related by its measured gap, and were 0.45 eV off for electrons and 0.53 for holes (root mean square), with the largest misses on wide gaps. Their differences between two substrates under one metal beat predicting none, though for electrons only narrowly without the gaps of over 5 eV, but those between two metals on one substrate didn't: they were 0.44 eV off against 0.38, though 70% of those measured at 0.2 eV or more had the right sign. The works were compared with those of 62 pairs, mostly from liquid drops on ceramics or glass and then raised by 28% (the median by which the solid metals' calculated surface energies exceed their liquids' measured surface tensions), and were 0.76 J/m² too high on average, most of all on nitrides, SiC and diamond, and their differences were worse than predicting none (1.04 against 0.54 J/m²). The dipole is unchecked. Where two metals' barriers were calculated to differ by 0.65 eV or more, the measured difference was typically a third of that, so a ranking of metals is the calculation's, and may not hold in real contacts. The 25 electron barriers that were calculated at 0.6 eV or less, with 1.5 eV or more for holes, were 0.5 eV too low on average. About a fifth of the library was added after this comparison: most of its magnets, ordered alloys and semimetals, every crystal of over 24 atoms, and those with Pr, Nd or a noble gas. Eleven electron barriers with those metals, seven of them Cr's, were then 0.77 eV off, or 0.43 without Cr on BN, which was 2.2 eV too low. Three more were stopped unfinished.", "properties": {"electron barrier": {"bar": "missed, with an error in a change of substrate of 0.63 eV, against a bar of 0.40 and 1.31 for predicting no change", "least_change_taken_as_resolved": "0.65 eV"}, "hole barrier": {"bar": "missed, with an error in a change of substrate of 0.80 eV, against a bar of 0.40 and 1.71 for predicting no change", "least_change_taken_as_resolved": "0.8 eV"}}, "failed": {"a barrier's change between two metals on one substrate": "an error of 0.44 eV, against a bar of 0.40 and 0.38 for predicting no change", "work of separation": "an error in a change of 1.04 J/m², against a bar of 0.45 and 0.54 for predicting no change"}}, "warnings": ["Nothing tests how far the two crystals would react in time, or whether this interface could be grown. Other faces, endings or oxygen contents can give very different values."], "caution": "Some of these results are doubtful; see the notes after them.", "substrate": {"formula": "Cu3TaTe4", "space_group": "P-43m", "lattice_lengths_A": [5.907, 5.907, 5.907], "face": "(100)", "cells_in_the_ending": 2, "outer_planes_before_relaxing": "Cu, Te₄ at 1.4 Å, Cu₄Ta₂ at 3.0 Å", "on_the_relaxed_bare_face": "each element's outermost atom lies at a depth of 0.0 Å for Cu, 1.0 Å for Te and 2.6 Å for Ta", "hse06_gap_eV": 1.63, "r2scan_rvv10_gap_without_spin_orbit_coupling_eV": 1.26, "spin_orbit_coupling_included": true, "bare_ionisation_energy_eV": 4.78, "bare_electron_affinity_eV": 3.15}, "film": {"formula": "MgAg", "space_group": "Pm-3m", "lattice_lengths_A": [3.286, 3.286, 3.286], "face": "(100)", "cells_in_the_ending": 1, "outer_planes_before_relaxing": "Ag, Mg at 1.6 Å", "on_the_relaxed_bare_face": "each element's outermost atom lies at a depth of 0.0 Å for Ag and 1.5 Å for Mg", "note": "The lattice lengths are the unstrained crystal's, and the bare levels the strained film's.", "bare_work_function_eV": 4.24}, "fit": "13 cells of MgAg(100) on 4 of Cu₃TaTe₄(100), with [02-3] along [001], in 139.6 Å² and 232 atoms; the film is strained by −0.3% and −0.3% in the plane and +0.5% along its normal", "values": {"electron_barrier_eV": 0.51, "hole_barrier_eV": 1.13, "work_of_separation_J_per_m2": 1.04, "shortest_distance_across_A": 2.66, "interface_dipole_eV": 0.59}, "standard_errors": {}, "definitions": {"electron_barrier_eV": "The substrate's conduction edge less the Fermi level.", "hole_barrier_eV": "The Fermi level less the substrate's valence edge.", "work_of_separation_J_per_m2": "The energy to part the interface into two relaxed slabs, with the film still strained.", "shortest_distance_across_A": "The shortest distance between an atom of the substrate and one of the film.", "interface_dipole_eV": "How far joining raises the film's levels against the substrate's, from where a common vacuum level puts them."}, "search": ["the learned potential PET-MAD, with D3's dispersion, relaxed 32 placings of 2 pairs of endings, and has a work of separation of 1.18 J/m² for this one", "Cu₃TaTe₄(100) is made neutral by a partly filled outer plane, and ends, before relaxing and in 2 cells of its face, in Cu, Te₄ at 1.4 Å, Cu₄Ta₂ at 3.0 Å", "MgAg ends, before relaxing and in one cell of its face, in Ag, Mg at 1.6 Å"], "other_endings": ["in the same DFT with MgAg ending in Mg, Ag at 1.6 Å, which ranks 0.10 J/m² behind: electron barrier 0.31 eV, hole barrier 1.32 eV, dipole +0.03 eV and work of separation 0.91 J/m², with a bare work function of 3.48 eV for MgAg and Mg–Cu nearest across (its joined cell's furthest atom, of Cu, moved 0.66 Å)"], "bonding": "shortest distance across 2.66 Å (Ag–Cu, the film's atom first); contacts within 1.17 times their covalent radii and 0.7 Å of both atoms' shortest: Ag–Cu 5.7 per nm² at 2.66–2.79 Å, Mg–Cu 1.4 per nm² at 2.84 Å, Ag–Te 10.0 per nm² at 2.86–3.28 Å", "structure": {"cell_A": [[0.0, 11.815, 0.0], [-11.815, 0.0, 0.0], [0.0, 0.0, 50.4]], "symbols": "Cu Te Te Te Te Cu Cu Ta Cu Cu Ta Te Te Te Te Cu Cu Te Te Te Te Cu Cu Ta Cu Cu Ta Te Te Te Te Cu Cu Te Te Te Te Cu Cu Ta Cu Cu Ta Te Te Te Te Cu Cu Te Te Te Te Cu Cu Ta Cu Cu Ta Te Te Te Te Cu Cu Te Te Te Te Cu Cu Ta Cu Cu Ta Te Te Te Te Cu Cu Te Te Te Te Cu Cu Ta Cu Cu Ta Te Te Te Te Cu Cu Te Te Te Te Cu Cu Ta Cu Cu Ta Te Te Te Te Cu Cu Te Te Te Te Cu Cu Ta Cu Cu Ta Te Te Te Te Cu Mg Ag Mg Ag Mg Ag Mg Ag Mg Ag Mg Ag Mg Ag Mg Ag Mg Ag Mg Ag Mg Ag Mg Ag Mg Ag Mg Ag Mg Ag Mg Ag Mg Ag Mg Ag Mg Ag Mg Ag Mg Ag Mg Ag Mg Ag Mg Ag Mg Ag Mg Ag Mg Ag Mg Ag Mg Ag Mg Ag Mg Ag Mg Ag Mg Ag Mg Ag Mg Ag Mg Ag Mg Ag Mg Ag Mg Ag Mg Ag Mg Ag Mg Ag Mg Ag Mg Ag Mg Ag Mg Ag Mg Ag Mg Ag Mg Ag Mg Ag Mg Ag Mg Ag", "substrate_atoms": 128, "positions_from_the_learned_potential_A": [[-2.96, 2.95, 7.38], [-1.37, 4.52, 8.45], [-4.54, 1.39, 8.45], [-7.37, 4.46, 8.41], [-10.35, 1.45, 8.4], [-11.8, 2.9, 9.97], [-2.96, 11.81, 9.97], [-2.96, 2.95, 10.01], [-5.93, 3.0, 9.97], [-8.87, 11.81, 9.96], [-8.86, 2.95, 9.95], [-4.49, 4.49, 11.52], [-1.43, 1.41, 11.51], [-10.4, 4.48, 11.5], [-7.33, 1.42, 11.5], [-2.95, 2.95, 12.92], [-8.86, 2.95, 12.92], [-1.42, 4.48, 14.35], [-4.48, 1.42, 14.35], [-7.33, 4.48, 14.35], [-10.39, 1.42, 14.35], [0.0, 2.95, 15.88], [-2.95, 0.0, 15.88], [-2.95, 2.95, 15.88], [-5.91, 2.95, 15.88], [-8.86, 0.0, 15.88], [-8.86, 2.95, 15.88], [-4.48, 4.48, 17.41], [-1.42, 1.42, 17.41], [-10.39, 4.48, 17.41], [-7.33, 1.42, 17.41], [-2.95, 2.95, 18.83], [-8.86, 2.95, 18.83], [-1.42, 4.48, 20.25], [-4.48, 1.42, 20.25], [-7.33, 4.48, 20.25], [-10.39, 1.42, 20.25], [0.0, 2.95, 21.78], [-2.95, 0.0, 21.78], [-2.95, 2.95, 21.78], [-5.91, 2.95, 21.78], [-8.86, 0.0, 21.78], [-8.86, 2.95, 21.78], [-4.48, 4.48, 23.31], [-1.42, 1.42, 23.31], [-10.39, 4.48, 23.31], [-7.33, 1.42, 23.31], [-2.95, 2.95, 24.74], [-8.86, 2.95, 24.74], [-1.42, 4.46, 26.17], [-4.44, 1.41, 26.2], [-7.3, 4.5, 26.11], [-10.41, 1.42, 26.11], [-0.03, 2.88, 27.66], [-2.95, 11.81, 27.76], [-2.93, 2.95, 27.74], [-5.87, 3.0, 27.63], [-8.86, 11.81, 27.57], [-8.83, 2.94, 27.61], [-4.47, 4.52, 29.23], [-1.42, 1.44, 29.35], [-10.4, 4.47, 29.13], [-7.28, 1.37, 29.14], [-9.2, 2.51, 30.43], [-2.96, 8.86, 7.38], [-1.37, 10.42, 8.45], [-4.54, 7.3, 8.45], [-7.37, 10.37, 8.41], [-10.35, 7.36, 8.4], [-11.8, 8.81, 9.97], [-2.96, 5.91, 9.97], [-2.96, 8.86, 10.01], [-5.93, 8.91, 9.97], [-8.87, 5.91, 9.96], [-8.86, 8.86, 9.95], [-4.49, 10.4, 11.52], [-1.43, 7.32, 11.51], [-10.4, 10.39, 11.5], [-7.33, 7.33, 11.5], [-2.95, 8.86, 12.92], [-8.86, 8.86, 12.92], [-1.42, 10.39, 14.35], [-4.48, 7.33, 14.35], [-7.33, 10.39, 14.35], [-10.39, 7.33, 14.35], [0.0, 8.86, 15.88], [-2.95, 5.91, 15.88], [-2.95, 8.86, 15.88], [-5.91, 8.86, 15.88], [-8.86, 5.91, 15.88], [-8.86, 8.86, 15.88], [-4.48, 10.39, 17.41], [-1.42, 7.33, 17.41], [-10.39, 10.39, 17.41], [-7.33, 7.33, 17.41], [-2.95, 8.86, 18.83], [-8.86, 8.86, 18.83], [-1.42, 10.39, 20.25], [-4.48, 7.33, 20.25], [-7.33, 10.39, 20.25], [-10.39, 7.33, 20.25], [0.0, 8.86, 21.78], [-2.95, 5.91, 21.78], [-2.95, 8.86, 21.78], [-5.91, 8.86, 21.78], [-8.86, 5.91, 21.78], [-8.86, 8.86, 21.78], [-4.48, 10.39, 23.31], [-1.42, 7.33, 23.31], [-10.39, 10.39, 23.31], [-7.33, 7.33, 23.31], [-2.95, 8.86, 24.74], [-8.86, 8.86, 24.74], [-1.46, 10.4, 26.2], [-4.48, 7.35, 26.17], [-7.31, 10.39, 26.11], [-10.42, 7.31, 26.11], [-0.02, 8.81, 27.64], [-2.95, 5.91, 27.65], [-2.97, 8.86, 27.75], [-5.87, 8.93, 27.66], [-8.85, 5.91, 27.6], [-8.89, 8.87, 27.61], [-4.48, 10.38, 29.35], [-1.43, 7.29, 29.23], [-10.44, 10.44, 29.15], [-7.31, 7.34, 29.13], [-8.49, 9.32, 30.43], [-7.49, 5.0, 43.02], [-9.76, 4.55, 41.46], [-7.49, 5.0, 39.79], [-9.76, 4.55, 38.18], [-7.49, 5.0, 36.53], [-9.81, 4.51, 34.89], [-7.47, 4.94, 33.37], [-9.75, 4.67, 31.86], [-8.4, 9.54, 43.02], [-10.67, 9.09, 41.46], [-8.4, 9.54, 39.79], [-10.67, 9.09, 38.18], [-8.4, 9.55, 36.53], [-10.7, 9.14, 34.91], [-8.44, 9.57, 33.22], [-10.83, 9.0, 31.7], [-10.22, 6.82, 43.02], [-0.68, 6.36, 41.46], [-10.22, 6.82, 39.79], [-0.67, 6.36, 38.18], [-10.22, 6.82, 36.53], [-0.73, 6.35, 34.88], [-10.25, 6.87, 33.38], [-0.58, 6.32, 31.73], [-9.31, 2.27, 43.02], [-11.58, 1.82, 41.46], [-9.31, 2.27, 39.79], [-11.58, 1.82, 38.18], [-9.31, 2.28, 36.53], [-11.59, 1.82, 34.87], [-9.26, 2.25, 33.22], [-11.47, 1.8, 31.67], [-11.13, 11.36, 43.02], [-1.58, 10.91, 41.46], [-11.13, 11.36, 39.79], [-1.58, 10.91, 38.18], [-11.13, 11.36, 36.53], [-1.6, 10.93, 34.91], [-11.13, 11.36, 33.24], [-1.59, 10.85, 31.62], [-1.13, 8.64, 43.02], [-3.4, 8.18, 41.46], [-1.13, 8.64, 39.79], [-3.4, 8.18, 38.18], [-1.13, 8.64, 36.53], [-3.4, 8.17, 34.93], [-1.22, 8.64, 33.27], [-3.38, 8.27, 31.39], [-2.95, 5.91, 43.02], [-5.22, 5.46, 41.46], [-2.95, 5.91, 39.79], [-5.22, 5.46, 38.18], [-2.95, 5.91, 36.53], [-5.17, 5.48, 34.88], [-2.95, 5.91, 33.14], [-5.32, 5.49, 31.73], [-0.22, 4.09, 43.02], [-2.49, 3.64, 41.46], [-0.22, 4.09, 39.79], [-2.49, 3.64, 38.18], [-0.22, 4.09, 36.53], [-2.5, 3.65, 34.94], [-0.31, 4.05, 33.23], [-2.5, 3.57, 31.4], [-2.04, 1.36, 43.02], [-4.31, 0.91, 41.46], [-2.04, 1.36, 39.79], [-4.31, 0.91, 38.18], [-2.04, 1.37, 36.53], [-4.29, 0.89, 34.91], [-2.04, 1.38, 33.21], [-4.32, 0.96, 31.63], [-3.86, 10.45, 43.02], [-6.13, 10.0, 41.46], [-3.86, 10.45, 39.79], [-6.13, 10.0, 38.18], [-3.86, 10.45, 36.53], [-6.12, 10.01, 34.88], [-3.85, 10.44, 33.22], [-6.23, 10.07, 31.67], [-5.67, 7.73, 43.02], [-7.95, 7.27, 41.46], [-5.67, 7.73, 39.79], [-7.95, 7.27, 38.18], [-5.67, 7.73, 36.53], [-7.9, 7.31, 34.88], [-5.59, 7.78, 33.21], [-7.98, 7.14, 31.85], [-4.76, 3.18, 43.02], [-7.04, 2.73, 41.46], [-4.76, 3.18, 39.79], [-7.04, 2.73, 38.18], [-4.76, 3.18, 36.53], [-7.01, 2.69, 34.92], [-4.67, 3.19, 33.28], [-6.86, 2.81, 31.69], [-6.58, 0.46, 43.02], [-8.85, 0.0, 41.46], [-6.58, 0.46, 39.79], [-8.85, 0.0, 38.18], [-6.58, 0.46, 36.53], [-8.86, 0.0, 34.9], [-6.58, 0.47, 33.26], [-8.85, 0.01, 31.54]], "relaxed_positions_A": [[-2.96, 2.95, 7.38], [-1.37, 4.52, 8.45], [-4.54, 1.39, 8.45], [-7.37, 4.46, 8.41], [-10.35, 1.45, 8.4], [-11.8, 2.9, 9.97], [-2.96, 11.81, 9.97], [-2.96, 2.95, 10.01], [-5.93, 3.0, 9.97], [-8.87, 11.81, 9.96], [-8.86, 2.95, 9.95], [-4.49, 4.49, 11.52], [-1.43, 1.41, 11.51], [-10.4, 4.48, 11.5], [-7.33, 1.42, 11.5], [-2.95, 2.95, 12.92], [-8.86, 2.95, 12.92], [-1.42, 4.48, 14.35], [-4.48, 1.42, 14.35], [-7.33, 4.48, 14.35], [-10.39, 1.42, 14.35], [0.0, 2.95, 15.88], [-2.95, 0.0, 15.88], [-2.95, 2.95, 15.88], [-5.91, 2.95, 15.88], [-8.86, 0.0, 15.88], [-8.86, 2.95, 15.88], [-4.48, 4.48, 17.41], [-1.42, 1.42, 17.41], [-10.39, 4.48, 17.41], [-7.33, 1.42, 17.41], [-2.95, 2.95, 18.83], [-8.86, 2.95, 18.83], [-1.42, 4.48, 20.25], [-4.48, 1.42, 20.25], [-7.33, 4.48, 20.25], [-10.39, 1.42, 20.25], [0.0, 2.95, 21.78], [-2.95, 0.0, 21.78], [-2.95, 2.95, 21.78], [-5.91, 2.95, 21.78], [-8.86, 0.0, 21.78], [-8.86, 2.95, 21.78], [-4.48, 4.48, 23.31], [-1.42, 1.42, 23.31], [-10.39, 4.48, 23.31], [-7.33, 1.42, 23.31], [-2.95, 2.95, 24.74], [-8.86, 2.95, 24.74], [-1.42, 4.48, 26.13], [-4.45, 1.41, 26.18], [-7.3, 4.5, 26.1], [-10.41, 1.41, 26.09], [-0.02, 2.9, 27.63], [-2.95, 11.81, 27.76], [-2.93, 2.97, 27.7], [-5.88, 2.99, 27.63], [-8.86, 11.81, 27.57], [-8.84, 2.94, 27.59], [-4.47, 4.51, 29.2], [-1.43, 1.48, 29.3], [-10.39, 4.45, 29.12], [-7.3, 1.39, 29.12], [-9.2, 2.5, 30.46], [-2.96, 8.86, 7.38], [-1.37, 10.42, 8.45], [-4.54, 7.3, 8.45], [-7.37, 10.37, 8.41], [-10.35, 7.36, 8.4], [-11.8, 8.81, 9.97], [-2.96, 5.91, 9.97], [-2.96, 8.86, 10.01], [-5.93, 8.91, 9.97], [-8.87, 5.91, 9.96], [-8.86, 8.86, 9.95], [-4.49, 10.4, 11.52], [-1.43, 7.32, 11.51], [-10.4, 10.39, 11.5], [-7.33, 7.33, 11.5], [-2.95, 8.86, 12.92], [-8.86, 8.86, 12.92], [-1.42, 10.39, 14.35], [-4.48, 7.33, 14.35], [-7.33, 10.39, 14.35], [-10.39, 7.33, 14.35], [0.0, 8.86, 15.88], [-2.95, 5.91, 15.88], [-2.95, 8.86, 15.88], [-5.91, 8.86, 15.88], [-8.86, 5.91, 15.88], [-8.86, 8.86, 15.88], [-4.48, 10.39, 17.41], [-1.42, 7.33, 17.41], [-10.39, 10.39, 17.41], [-7.33, 7.33, 17.41], [-2.95, 8.86, 18.83], [-8.86, 8.86, 18.83], [-1.42, 10.39, 20.25], [-4.48, 7.33, 20.25], [-7.33, 10.39, 20.25], [-10.39, 7.33, 20.25], [0.0, 8.86, 21.78], [-2.95, 5.91, 21.78], [-2.95, 8.86, 21.78], [-5.91, 8.86, 21.78], [-8.86, 5.91, 21.78], [-8.86, 8.86, 21.78], [-4.48, 10.39, 23.31], [-1.42, 7.33, 23.31], [-10.39, 10.39, 23.31], [-7.33, 7.33, 23.31], [-2.95, 8.86, 24.74], [-8.86, 8.86, 24.74], [-1.45, 10.41, 26.18], [-4.49, 7.34, 26.13], [-7.31, 10.4, 26.09], [-10.42, 7.31, 26.1], [-0.02, 8.82, 27.64], [-2.95, 5.91, 27.64], [-2.97, 8.85, 27.7], [-5.88, 8.91, 27.63], [-8.86, 5.91, 27.6], [-8.88, 8.88, 27.59], [-4.47, 10.34, 29.3], [-1.44, 7.31, 29.2], [-10.42, 10.43, 29.13], [-7.33, 7.36, 29.12], [-8.51, 9.32, 30.46], [-7.49, 5.0, 43.15], [-9.77, 4.55, 41.59], [-7.49, 5.0, 39.92], [-9.76, 4.55, 38.31], [-7.49, 5.0, 36.66], [-9.81, 4.5, 34.99], [-7.48, 4.95, 33.45], [-9.77, 4.67, 31.9], [-8.4, 9.54, 43.15], [-10.67, 9.09, 41.59], [-8.4, 9.54, 39.92], [-10.67, 9.09, 38.31], [-8.4, 9.55, 36.66], [-10.69, 9.13, 35.03], [-8.44, 9.56, 33.29], [-10.83, 9.04, 31.79], [-10.22, 6.82, 43.15], [-0.68, 6.36, 41.59], [-10.22, 6.82, 39.92], [-0.68, 6.36, 38.31], [-10.22, 6.82, 36.66], [-0.74, 6.35, 35.01], [-10.24, 6.86, 33.45], [-0.56, 6.38, 31.78], [-9.31, 2.27, 43.15], [-11.58, 1.82, 41.59], [-9.31, 2.27, 39.92], [-11.58, 1.82, 38.31], [-9.31, 2.28, 36.66], [-11.59, 1.84, 34.99], [-9.27, 2.26, 33.29], [-11.48, 1.78, 31.74], [-11.13, 11.36, 43.15], [-1.59, 10.91, 41.59], [-11.13, 11.36, 39.92], [-1.59, 10.91, 38.31], [-11.13, 11.36, 36.66], [-1.61, 10.93, 35.04], [-11.13, 11.37, 33.35], [-1.56, 10.88, 31.74], [-1.13, 8.64, 43.15], [-3.4, 8.18, 41.59], [-1.13, 8.64, 39.92], [-3.4, 8.18, 38.31], [-1.13, 8.64, 36.66], [-3.4, 8.17, 35.06], [-1.21, 8.64, 33.37], [-3.36, 8.28, 31.47], [-2.95, 5.91, 43.15], [-5.22, 5.46, 41.59], [-2.95, 5.91, 39.92], [-5.22, 5.46, 38.31], [-2.95, 5.91, 36.66], [-5.17, 5.48, 35.0], [-2.95, 5.91, 33.22], [-5.34, 5.43, 31.78], [-0.22, 4.09, 43.15], [-2.49, 3.64, 41.59], [-0.22, 4.09, 39.92], [-2.49, 3.64, 38.31], [-0.22, 4.09, 36.66], [-2.5, 3.65, 35.06], [-0.32, 4.07, 33.29], [-2.52, 3.55, 31.48], [-2.04, 1.36, 43.15], [-4.31, 0.91, 41.59], [-2.04, 1.36, 39.92], [-4.31, 0.91, 38.31], [-2.04, 1.37, 36.66], [-4.29, 0.9, 35.04], [-2.04, 1.38, 33.31], [-4.35, 0.94, 31.74], [-3.86, 10.45, 43.15], [-6.13, 10.0, 41.59], [-3.86, 10.45, 39.92], [-6.13, 10.0, 38.31], [-3.86, 10.45, 36.66], [-6.12, 9.98, 34.99], [-3.86, 10.44, 33.32], [-6.24, 10.06, 31.74], [-5.68, 7.73, 43.15], [-7.95, 7.27, 41.59], [-5.68, 7.73, 39.92], [-7.95, 7.27, 38.31], [-5.68, 7.73, 36.66], [-7.9, 7.32, 34.99], [-5.58, 7.75, 33.28], [-7.96, 7.14, 31.9], [-4.77, 3.18, 43.15], [-7.04, 2.73, 41.59], [-4.77, 3.18, 39.92], [-7.04, 2.73, 38.31], [-4.77, 3.18, 36.66], [-7.02, 2.7, 35.03], [-4.69, 3.18, 33.37], [-6.88, 2.78, 31.79], [-6.58, 0.46, 43.15], [-8.86, 0.0, 41.59], [-6.58, 0.46, 39.92], [-8.86, 0.0, 38.31], [-6.58, 0.46, 36.66], [-8.86, 0.0, 35.01], [-6.58, 0.45, 33.36], [-8.85, 0.0, 31.65]], "largest_force_eV_per_A": 0.021}, "notes_on_the_results": {"known_limit": "Against measurements of liquid metals on crystals with a gap, this method's works of separation did worse than predicting no change. They are those of ideal, clean faces, and can be many times the measured ones, above all on diamond, SiC and nitrides. ", "warnings": ["Cu₃TaTe₄'s bare levels, and so the dipole, are those of its partly filled plane, and may be far from a real surface's. So may the line-up, where the crystals hardly bond."]}, "run_times": ["structure search with the learned potential PET-MAD and D3 (232 atoms): 319 s on 16 vCPUs (AMD EPYC).", "r²SCAN+rVV10 potentials and edges of a bulk crystal in our DFT code (8 atoms): 8 s on 16 vCPUs (AMD EPYC).", "HSE06 band edges of a bulk crystal in our DFT code (8 atoms): 18 s on 16 vCPUs (AMD EPYC).", "r²SCAN+rVV10 relaxation of a slab in our DFT code, 5 runs (104 to 232 atoms): 59 to 1,612 s each on 16 vCPUs (AMD EPYC, Intel Xeon).", "r²SCAN+rVV10 single point of a slab in our DFT code, 3 runs (128 to 232 atoms): 203 to 817 s each on 60 vCPUs (AMD EPYC).", "r²SCAN+rVV10 single point of a slab in our DFT code, 2 runs (104 atoms): 137 to 234 s each on 16 vCPUs (Intel Xeon)."]}